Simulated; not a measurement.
{"series": "Paramagnetic Au on a cation's site, where that cation's formal charge and the defect's charge add to +4, with S = 3/2", "what_changes": "the host or the site, and with them perhaps the atom that holds the spin", "about": "These values are gathered from the members' own records, and the series may have further members that aren't given here. A pair of members is compared in the methods that have both. The methods disagree on it if two put it in opposite orders, each by more than any stated margin, and it's otherwise too close to tell if one is within that margin. Signs are counted likewise. A percentage is null where the mean size is within the margin. Agreement between methods doesn't show that they're right.", "quantities": [{"quantity": "the isotropic hyperfine coupling of ¹⁹⁷Au, in MHz", "methods_and_checks": ["These are calculated by DFT in VASP, in HSE06, a dielectric-dependent PBE0, r²SCAN and PBEsol, all at HSE06's static structure, with no spin–orbit coupling. Even in the hybrids, a small isotropic part can be off by tens of per cent or more for that reason, as each record's tests on radicals show. Each cell has one k-point. For the same spin density a coupling goes as 1/S. Against measured couplings, HSE06's median error in size was 7% for nuclei other than transition-metal guests' own, which passed our check, and 39% for those, which missed it: d³ and d⁵ ions were too small, and the d⁷ and d⁸ ions of Co, Ni and Cu too large."], "members": [{"member": "Au_Al(+1) in wurtzite AlN", "HSE06": -134.0, "DD-PBE0": -132.0, "r²SCAN": -109.0}, {"member": "Au_Ga(+1) in wurtzite GaN", "HSE06": -142.0, "DD-PBE0": -125.0, "r²SCAN": -109.0}, {"member": "Au_Ga(+1) in zinc-blende GaAs", "note": "another state is close", "HSE06": -51.1, "DD-PBE0": -31.8, "r²SCAN": -41.0}, {"member": "Au_Ga(+1) in zinc-blende GaP", "note": "another state is close", "HSE06": -59.7, "DD-PBE0": -42.3, "r²SCAN": -45.6}, {"member": "Au_In(+1) in zinc-blende InP", "note": "another state is close", "HSE06": -62.8, "DD-PBE0": -43.5, "r²SCAN": -46.4}]}, {"quantity": "the net spin in the space that is nearer to the guest than to any other atom, in electrons", "methods_and_checks": ["These are calculated by DFT in VASP, in HSE06, a dielectric-dependent PBE0, r²SCAN and PBEsol, all at HSE06's static structure, with no spin–orbit coupling. Even in the hybrids, a small isotropic part can be off by tens of per cent or more for that reason, as each record's tests on radicals show. Each cell has one k-point. For the same spin density a coupling goes as 1/S. Against measured couplings, HSE06's median error in size was 7% for nuclei other than transition-metal guests' own, which passed our check, and 39% for those, which missed it: d³ and d⁵ ions were too small, and the d⁷ and d⁸ ions of Co, Ni and Cu too large."], "members": [{"member": "Au_Al(+1) in wurtzite AlN", "HSE06": 0.799, "DD-PBE0": 0.803, "r²SCAN": 0.808, "PBEsol": 0.798}, {"member": "Au_Ga(+1) in wurtzite GaN", "HSE06": 0.798, "DD-PBE0": 0.802, "r²SCAN": 0.793, "PBEsol": 0.771}, {"member": "Au_Ga(+1) in zinc-blende GaAs", "note": "another state is close", "HSE06": 0.442, "DD-PBE0": 0.409, "r²SCAN": 0.424, "PBEsol": 0.373}, {"member": "Au_Ga(+1) in zinc-blende GaP", "note": "another state is close", "HSE06": 0.497, "DD-PBE0": 0.468, "r²SCAN": 0.468, "PBEsol": 0.419}, {"member": "Au_In(+1) in zinc-blende InP", "note": "another state is close", "HSE06": 0.467, "DD-PBE0": 0.436, "r²SCAN": 0.436, "PBEsol": 0.386}], "agreement": {"margin": 0.02, "all methods": {"on_each_member's_sign": {"agree": 5, "disagree": 0}, "on_each_pair's_order": {"agree": 8, "disagree": 0, "too_close_to_tell": 2}}, "DD-PBE0 against HSE06": {"on_each_member's_sign": {"agree": 5, "disagree": 0}, "on_each_pair's_order": {"agree": 9, "disagree": 0, "too_close_to_tell": 1}, "mean_difference": -0.017, "mean_absolute_difference_as_percent_of_the_mean_size": 3.4, "mean_absolute_difference_in_changes_between_members_as_percent_of_their_mean_size": 10.4}, "r²SCAN against HSE06": {"on_each_member's_sign": {"agree": 5, "disagree": 0}, "on_each_pair's_order": {"agree": 8, "disagree": 0, "too_close_to_tell": 2}, "mean_difference": -0.0148, "mean_absolute_difference_as_percent_of_the_mean_size": 3.1, "mean_absolute_difference_in_changes_between_members_as_percent_of_their_mean_size": 10.0}, "PBEsol against HSE06": {"on_each_member's_sign": {"agree": 5, "disagree": 0}, "on_each_pair's_order": {"agree": 8, "disagree": 0, "too_close_to_tell": 2}, "mean_difference": -0.0512, "mean_absolute_difference_as_percent_of_the_mean_size": 8.5, "mean_absolute_difference_in_changes_between_members_as_percent_of_their_mean_size": 20.2}}}]}